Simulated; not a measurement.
{"formula": "Li4FeNbPo2O12", "space_group": "P1", "property": "orbital make-up of the electronic states", "method": {"name": "r²SCAN, with Löwdin's projections of the states", "program": "our DFT code", "known_error": "In our tests on 61 crystals, our DFT code and VASP agreed within 0.05 eV on a centre and 1 point on a share nine times in ten, but another choice of orbitals often changes a share by 10 to 60% of itself, and typically moves a centre by 0.1 eV, or by 0.3 for an early metal's d and 0.7 for a metal's p."}, "notes": ["Our DFT code projects the states on free atoms' orbitals, made orthogonal by Löwdin's method, and our own script averages over energy, so counts and shares are approximate.", "A shell's centre is the mean energy of the middle 80% of its filled states, over all its element's atoms, and its marks are the means around their 10% and 90% points. Its count includes its share of the bonds, so a formally empty shell has one too.", "What a shell has below the lowest energy that is counted, as in the 2s bands of N, O and F, is left out, so its count can be short.", "Energies are from the valence-band top, and states are counted down to −12 eV. A shell may have gaps between its marks, so its centre is a mean and needn't be a level. Weight in a distant band can pull a mark far out, and the centre too.", "The shares of the highest filled and the lowest empty state are means over any states that are degenerate with them. Those within 0.3 eV can differ, since a flatter band nearby can outweigh that state.", "The rest of the states lies in shells that aren't named, such as most elements' outer s, or in no orbital, as between the atoms. Most metals' empty p shells aren't projected on, so their neighbours' counts and shares take in part of that weight.", "These states are calculated without spin–orbit coupling, which would split Po 6p.", "The remaining notes are on the crystal's structure and ground state.", "Nearly all the compounds of Po from which the hull is built are copies of like elements' compounds, so a missing competing phase is likelier than usual.", "r²SCAN can choose the wrong magnetic order, or give one to a crystal that really has none."], "caution": "The crystal's structure or ground state is in some doubt; see the notes after the results.", "values": {"filled_shells": {"Fe 3d": {"electrons_per_atom": 5.7, "centre_eV": -4.06, "lower_mark_eV": -5.9, "upper_mark_eV": -1.0}, "Nb 4d": {"electrons_per_atom": 2.5, "centre_eV": -4.21, "lower_mark_eV": -6.2, "upper_mark_eV": -2.2}, "Po 6p": {"electrons_per_atom": 1.3, "centre_eV": -5.41, "lower_mark_eV": -6.3, "upper_mark_eV": -2.8}, "O 2p": {"electrons_per_atom": 5.0, "centre_eV": -2.62, "lower_mark_eV": -5.5, "upper_mark_eV": -1.0}}, "shares_within_0.3_eV_of_the_valence_band_top_percent": {"O 2p": 68, "Fe 3d": 23, "Po 6p": 1, "Nb 4d": 1, "the rest": 7}, "shares_within_0.3_eV_of_the_conduction_band_bottom_percent": {"O 2p": 55, "Fe 3d": 12, "Nb 4d": 9, "Po 6p": 1, "the rest": 24}, "shares_of_the_highest_filled_state_percent": {"O 2p": 66, "Fe 3d": 25, "Po 6p": 2, "the rest": 7}, "shares_of_the_lowest_empty_state_percent": {"O 2p": 56, "Nb 4d": 10, "Fe 3d": 10, "the rest": 24}}, "structure": {"cell": {"a": 5.163, "b": 5.549, "c": 7.593, "alpha": 95.51, "beta": 89.83, "gamma": 90.04}, "sites": [["Li", "1a", 0, 0, 0], ["Li", "1a", 0.0031, 0.986, 0.5289], ["Li", "1a", 0.4952, 0.4461, 0.0078], ["Li", "1a", 0.4999, 0.3237, 0.5914], ["Fe", "1a", 0.9984, 0.4041, 0.8067], ["Nb", "1a", 0.4991, 0.8951, 0.2944], ["Po", "1a", 0.5038, 0.8839, 0.7969], ["Po", "1a", 0.9972, 0.4076, 0.308], ["O", "1a", 0.1292, 0.3718, 0.0566], ["O", "1a", 0.1815, 0.724, 0.3828], ["O", "1a", 0.1835, 0.0797, 0.7483], ["O", "1a", 0.3078, 0.1958, 0.3812], ["O", "1a", 0.3238, 0.555, 0.7539], ["O", "1a", 0.3589, 0.8825, 0.0598], ["O", "1a", 0.6379, 0.8991, 0.5436], ["O", "1a", 0.6626, 0.5744, 0.2354], ["O", "1a", 0.7002, 0.2008, 0.8683], ["O", "1a", 0.8179, 0.6993, 0.8789], ["O", "1a", 0.8094, 0.0715, 0.2397], ["O", "1a", 0.8687, 0.374, 0.5581]], "relaxed_in": "r²SCAN", "starting_structure": "a guess, made by putting other elements into another crystal's structure, with its cell estimated from like compounds, by learned potentials and a fit to DFT's volumes"}, "ground_state": {"method": "r²SCAN", "program": "our DFT code", "energy_above_hull_meV_per_atom": 96, "magnetic_order": "antiferromagnetic"}, "notes_on_the_results": {"notes": ["The remaining notes are on the crystal's structure and ground state.", "The ground state's band edges weren't searched for again with spin–orbit coupling, so its gap with that may be too wide.", "Without a U, the gap in r²SCAN of a compound with moments on an open d shell can be several times too narrow."]}, "run_times": {"this_property": ["Our DFT code, r²SCAN single point with density of states (40 atoms, 100 k-points, 8×8×8 k-mesh for the density of states, spin-polarised): 19 min on 16 vCPUs (Intel Xeon)."]}}